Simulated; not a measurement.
{"material": "Fm-3m Co₂FeAl(111) on Cmcm La₃TaO₇(110)", "family": "metals on semiconductors and insulators", "design": {"substrate": "La3TaO7", "film": "Co2FeAl", "fit": 1}, "method": "Our DFT code. r²SCAN+rVV10 with PAW at 480 eV and a dipole correction, on two stoichiometric slabs that meet at one interface, in vacuum. A metal's slab is about 12 Å thick, and another's about 18 to 22 Å, or less in the densest crystals. The learned potential PET-MAD, with D3, thins the strained film, relaxes each slab's far face, and searches the placings of a few stored endings. It moves a magnetic metal, and some other magnets, only as a whole, and those thin as a usual metal does. For up to three pairs of endings, DFT then relaxes up to 6 Å on each side of the interface, with the rest of the film rigid, and the same atoms of each slab alone. The values are those of the pair with the highest work of separation less the cost of its two cuts, which is the potential's less what the bare slabs gain in DFT. Band edges are the unstrained bulk crystals' in HSE06, plus spin–orbit shifts from r²SCAN in VASP where an element is as heavy as Cu (in a magnet, only with Se, Br, Te or I). They are lined up by the atoms' potentials in each slab's middle, and followed to the interface along any field there. Where a metal's carriers enter r²SCAN's own bands, they are read just behind the relaxed atoms. The crystals were relaxed once beforehand in VASP's r²SCAN+rVV10, and PET-MAD ranked their faces.", "check_against_measurements": {"summary": "The barriers were compared with published measurements on 249 pairs, whatever face was measured and with a pair's two barriers related by its measured gap, and were 0.45 eV off for electrons and 0.53 for holes (root mean square), with the largest misses on wide gaps. Their differences between two substrates under one metal beat predicting none, though for electrons only narrowly without the gaps of over 5 eV, but those between two metals on one substrate didn't: they were 0.44 eV off against 0.38, though 70% of those measured at 0.2 eV or more had the right sign. The works were compared with those of 62 pairs, mostly from liquid drops on ceramics or glass and then raised by 28% (the median by which the solid metals' calculated surface energies exceed their liquids' measured surface tensions), and were 0.76 J/m² too high on average, most of all on nitrides, SiC and diamond, and their differences were worse than predicting none (1.04 against 0.54 J/m²). The dipole is unchecked. Where two metals' barriers were calculated to differ by 0.65 eV or more, the measured difference was typically a third of that, so a ranking of metals is the calculation's, and may not hold in real contacts. The 25 electron barriers that were calculated at 0.6 eV or less, with 1.5 eV or more for holes, were 0.5 eV too low on average. About a fifth of the library was added after this comparison: most of its magnets, ordered alloys and semimetals, every crystal of over 24 atoms, and those with Pr, Nd or a noble gas. Eleven electron barriers with those metals, seven of them Cr's, were then 0.77 eV off, or 0.43 without Cr on BN, which was 2.2 eV too low. Three more were stopped unfinished.", "properties": {"electron barrier": {"bar": "missed, with an error in a change of substrate of 0.63 eV, against a bar of 0.40 and 1.31 for predicting no change", "least_change_taken_as_resolved": "0.65 eV"}, "hole barrier": {"bar": "missed, with an error in a change of substrate of 0.80 eV, against a bar of 0.40 and 1.71 for predicting no change", "least_change_taken_as_resolved": "0.8 eV"}}, "failed": {"a barrier's change between two metals on one substrate": "an error of 0.44 eV, against a bar of 0.40 and 0.38 for predicting no change", "work of separation": "an error in a change of 1.04 J/m², against a bar of 0.45 and 0.54 for predicting no change"}}, "known_limit": "Against measurements of liquid metals on crystals with a gap, this method's works of separation did worse than predicting no change. They are those of ideal, clean faces, and can be many times the measured ones, above all on diamond, SiC and nitrides.", "no_result": "The electrons did not reach self-consistency.", "run_times": ["structure search with the learned potential PET-MAD and D3 (130 atoms): 584 s on 16 vCPUs (AMD EPYC).", "r²SCAN+rVV10 potentials and edges of a bulk crystal in our DFT code (22 atoms): 7 s on 16 vCPUs (AMD EPYC).", "HSE06 band edges of a bulk crystal in our DFT code (22 atoms): 7 s on 60 vCPUs (AMD EPYC).", "r²SCAN+rVV10 relaxation of a slab in our DFT code, 5 runs (64 to 130 atoms): 77 to 2,900 s each on 16 vCPUs (AMD EPYC, Intel Xeon).", "r²SCAN+rVV10 single point of a slab in our DFT code, 4 runs (64 to 66 atoms): 91 to 401 s each on 16 vCPUs (Intel Xeon).", "r²SCAN+rVV10 single point of a slab in our DFT code (130 atoms): 400 s on 60 vCPUs (AMD EPYC).", "r²SCAN+rVV10 relaxation of a slab in our DFT code (130 atoms): 19,869 s on 16 vCPUs (AMD EPYC)."]}